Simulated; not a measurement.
{"series": "The midpoint of the slip by 1/6[1 1 -2] on (1 1 1) in fcc Al(1−x)Ge(x)", "what_changes": "the composition", "about": "These values are gathered from the members' own records, and the series may have further members that aren't given here. A pair of members is compared in the methods that have both. The methods disagree on it if two put it in opposite orders, each by more than any stated margin, and it's otherwise too close to tell if one is within that margin. Signs are counted likewise. A percentage is null where the mean size is within the margin. Agreement between methods doesn't show that they're right.", "quantities": [{"quantity": "the fault's energy, in mJ/m²", "methods_and_checks": ["r²SCAN relaxed a member in the DFT code, with plane waves and PAW, and any other functional is a single point on that structure, scaled to its own volume but for HSE06 and TASK. The energy of slip hasn't been checked against measurements."], "members": [{"member": "x = 0", "r2SCAN": 209.0, "PBEsol": 162.0, "RPBE": 147.0}, {"member": "x = 0.083", "note": "Its 3 quasirandom cells span 2.3 mJ/m².", "r2SCAN": 163.0, "PBEsol": 128.0, "RPBE": 114.0}], "agreement": {"margin": 3.0, "all methods": {"on_each_member's_sign": {"agree": 2, "disagree": 0}, "on_each_pair's_order": {"agree": 1, "disagree": 0}}, "PBEsol against r2SCAN": {"on_each_member's_sign": {"agree": 2, "disagree": 0}, "on_each_pair's_order": {"agree": 1, "disagree": 0}, "mean_difference": -41.0, "mean_absolute_difference_as_percent_of_the_mean_size": 22.0, "mean_absolute_difference_in_changes_between_members_as_percent_of_their_mean_size": 26.1}, "RPBE against r2SCAN": {"on_each_member's_sign": {"agree": 2, "disagree": 0}, "on_each_pair's_order": {"agree": 1, "disagree": 0}, "mean_difference": -55.5, "mean_absolute_difference_as_percent_of_the_mean_size": 29.8, "mean_absolute_difference_in_changes_between_members_as_percent_of_their_mean_size": 28.3}}}]}